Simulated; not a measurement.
{"material": "amorphous Ge₁₈Sb₁₂Se₇₀", "family": "chalcogenide glasses", "design": {"Ge": 18, "As": 0, "Sb": 12, "Si": 0, "Ga": 0, "chalcogens": {"Se": 100}}, "nominal_atomic_percent": {"Ge": 18, "Sb": 12, "Se": 70.0}, "method": "One small cell of this glass, which a learned potential quenched from the melt. r²SCAN-D3 in the DFT code relaxed the atoms without spin, in a cell whose volume the potential had set, and HSE06 was run on the result. A gap lies between a cell's highest filled and lowest empty levels at Γ. The gap without tail states leaves about four orbitals per hundred atoms out of each band. The formation energy is from the elements' crystals, with no correction. The quench is many orders of magnitude faster than any real melt's, and the glass has no hydrogen or pores, so a deposited film may be denser or lighter. This composition may crystallise or unmix when it is really melted. In tests r²SCAN-D3 lowered the potential's resting cells by 20 to 75 meV/atom, so the potential's structures are approximate.", "check_against_measurements": "None of these values has been checked against measurements.", "atoms_in_the_cell": {"Ge": 15, "Sb": 10, "Se": 58}, "shows_crystalline_order": false, "formation_energy_ev_per_atom": -0.156, "relaxation": {"converged": true, "steps": 22, "energy_change_ev": -1.621, "largest_force_left_ev_per_angstrom": 0.038}, "structure_from_the_learned_potential": {"cubic_cell_side_angstrom": 13.795, "positions_angstrom": {"Ge": [[9.838, 8.507, 0.259], [6.219, 6.174, 5.026], [8.213, 11.294, 1.989], [12.12, 1.787, 5.718], [12.363, 7.304, 1.69], [11.865, 0.333, 13.714], [11.611, 11.116, 8.854], [11.58, 3.827, 0.92], [6.783, 5.28, 8.604], [4.598, 4.227, 2.291], [13.292, 3.617, 7.864], [5.145, 13.108, 6.324], [2.367, 7.562, 11.496], [13.374, 13.473, 3.214], [3.115, 4.473, 13.304]], "Sb": [[0.648, 9.617, 7.388], [5.883, 3.227, 10.985], [8.749, 11.852, 10.793], [7.148, 9.73, 5.429], [11.286, 2.85, 11.206], [2.056, 1.292, 6.675], [8.191, 4.632, 2.387], [9.324, 8.189, 10.135], [5.259, 12.907, 2.038], [2.834, 10.004, 13.667]], "Se": [[8.374, 1.329, 5.857], [1.277, 11.105, 5.316], [13.232, 2.286, 0.056], [6.48, 8.025, 3.578], [4.424, 8.385, 12.348], [6.685, 0.312, 12.672], [12.94, 1.222, 7.933], [9.904, 0.827, 12.565], [10.298, 7.758, 7.634], [7.757, 13.616, 2.131], [3.036, 9.197, 8.416], [2.576, 7.002, 9.191], [0.111, 11.679, 8.846], [9.122, 10.809, 4.125], [3.777, 12.369, 8.15], [10.337, 4.651, 12.859], [4.49, 13.721, 13.432], [11.991, 7.834, 13.218], [5.017, 5.634, 0.407], [10.388, 0.212, 5.308], [7.358, 13.444, 7.176], [12.938, 12.126, 5.138], [13.16, 5.163, 2.168], [5.95, 7.034, 7.244], [11.299, 13.354, 2.097], [0.01, 1.88, 3.987], [6.073, 10.554, 1.257], [6.184, 5.818, 10.836], [9.883, 10.902, 0.327], [3.188, 0.716, 8.967], [6.677, 13.452, 10.395], [4.343, 1.276, 5.287], [5.072, 11.254, 4.825], [10.259, 13.031, 9.034], [11.666, 4.061, 6.125], [6.395, 2.727, 2.469], [0.068, 8.988, 2.509], [1.509, 12.535, 2.15], [10.086, 2.836, 2.463], [3.331, 3.101, 11.369], [1.781, 3.855, 7.193], [10.123, 7.568, 2.461], [13.11, 12.337, 12.747], [11.309, 9.807, 10.823], [9.171, 4.959, 8.542], [7.663, 10.003, 9.329], [5.709, 3.209, 8.37], [12.865, 4.772, 9.826], [1.012, 9.472, 11.885], [4.135, 5.138, 4.447], [9.249, 2.792, 9.5], [2.134, 8.229, 1.723], [8.187, 4.87, 4.989], [1.352, 13.181, 13.655], [8.01, 7.829, 12.866], [11.004, 9.886, 6.865], [2.635, 3.172, 1.47], [1.255, 5.819, 12.696]]}}, "structure_relaxed_by_dft": {"cubic_cell_side_angstrom": 13.795, "positions_angstrom": {"Ge": [[10.087, 8.56, 0.545], [6.131, 5.944, 4.852], [7.998, 11.223, 2.134], [11.96, 1.898, 5.583], [12.638, 7.385, 1.893], [11.706, 0.536, 13.678], [11.416, 10.793, 8.949], [11.827, 4.041, 0.691], [6.939, 5.022, 8.422], [4.699, 4.206, 1.993], [13.434, 3.648, 7.642], [5.273, 12.962, 6.588], [2.274, 7.777, 11.282], [13.232, 13.31, 3.129], [3.103, 4.809, 13.199]], "Sb": [[0.603, 9.445, 6.929], [6.166, 3.476, 11.208], [9.076, 12.298, 11.214], [6.924, 9.521, 5.518], [11.66, 3.1, 10.881], [2.156, 1.038, 6.955], [8.281, 4.841, 2.051], [8.743, 8.493, 10.579], [4.962, 12.693, 2.047], [2.838, 9.872, 13.745]], "Se": [[8.297, 1.362, 6.554], [1.332, 11.352, 5.295], [13.303, 2.278, 0.085], [6.038, 7.97, 3.623], [4.369, 8.441, 12.174], [6.84, 0.073, 12.955], [12.656, 1.384, 7.828], [9.795, 1.16, 12.547], [9.867, 7.496, 8.266], [7.445, 13.52, 2.357], [2.981, 8.933, 7.812], [2.279, 7.033, 9.014], [13.724, 11.162, 8.752], [8.873, 10.585, 4.223], [3.884, 12.277, 8.429], [10.897, 4.969, 12.524], [4.554, 13.491, 13.371], [12.289, 8.285, 13.535], [4.87, 6.041, 0.463], [9.872, 0.919, 4.845], [7.548, 13.076, 7.372], [12.792, 11.767, 4.884], [13.482, 5.206, 1.935], [5.746, 6.555, 7.101], [11.13, 13.584, 2.085], [13.792, 1.629, 4.028], [5.942, 10.375, 1.336], [6.617, 6.02, 10.542], [9.794, 10.9, 0.619], [3.271, 0.583, 9.282], [6.925, 13.715, 10.582], [4.489, 1.176, 5.655], [4.902, 11.135, 5.071], [10.48, 12.937, 9.093], [12.104, 4.262, 5.748], [6.603, 2.852, 1.692], [0.447, 8.735, 3.029], [1.195, 12.234, 1.882], [10.227, 3.181, 2.225], [3.599, 3.784, 11.144], [1.977, 3.625, 7.237], [10.368, 7.527, 2.683], [12.911, 12.591, 12.56], [11.016, 9.702, 11.035], [9.266, 4.526, 8.02], [7.267, 10.532, 10.195], [5.853, 2.939, 8.659], [12.882, 4.988, 9.473], [1.129, 9.781, 11.77], [4.188, 4.723, 4.241], [9.276, 2.893, 9.732], [2.304, 7.987, 1.797], [8.19, 4.817, 4.665], [1.14, 13.223, 13.539], [8.415, 7.509, 13.033], [10.321, 9.539, 7.219], [2.741, 3.201, 1.136], [1.197, 6.076, 12.566]]}}, "run_times": ["a learned potential's quench at 0.5 K/ps in LAMMPS, 4 melts to a run, 4 runs (400 atoms): 5,717 to 5,793 s each on 4 vCPUs (AMD EPYC).", "a learned potential's quench of 6 small cells in LAMMPS (80 atoms): 212 s on 4 vCPUs (AMD EPYC).", "r²SCAN-D3 relaxation, 6 runs (80 to 83 atoms): 244 to 611 s each on 16 vCPUs (AMD EPYC, Intel Xeon).", "r²SCAN-D3 single point, 6 runs (80 to 83 atoms): 11 to 27 s each on 16 vCPUs (AMD EPYC, Intel Xeon).", "HSE06 single point, 6 runs (80 to 83 atoms): 34 to 120 s each on 16 vCPUs (AMD EPYC, Intel Xeon)."]}